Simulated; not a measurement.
{"series": "The size of P on a site of Si in crystals with a gap, at the charge +1", "what_changes": "the host", "about": "These values are gathered from the members' own records, and the series may have further members that aren't given here. A pair of members is compared in the methods that have both. The methods disagree on it if two put it in opposite orders, each by more than any stated margin, and it's otherwise too close to tell if one is within that margin. Signs are counted likewise. A percentage is null where the mean size is within the margin. Agreement between methods doesn't show that they're right.", "quantities": [{"quantity": "the relaxation volume with the Fermi level tied to the conduction band's edge, in Å³", "methods_and_checks": ["Plane-wave PAW DFT, from supercells' stresses, with each method on its own lattice. Against measurements, and as a share of their mean size, HSE06 missed the volumes of 12 dopants in Si, Ge, GaAs and diamond by 20% on average, the pressure shifts of 16 levels in Si, Ge, GaAs and InP by 19%, and the traceless dipoles of 6 defects in Si and diamond by 26%, with every clear sign right. Most of those levels' shifts are largely the band's own. No other host was checked, and so no oxide or nitride."], "members": [{"member": "3C-SiC", "HSE06": -3.1, "DD-r²SCAN": -2.9, "r²SCAN": -2.9}, {"member": "4H-SiC", "HSE06": -2.3, "DD-r²SCAN": -2.1, "r²SCAN": -2.1}, {"member": "SiGe ordered as zinc blende", "note": "The search met a lower arrangement of the same atoms, as another defect or with the host rebuilt, so this one is only metastable.", "HSE06": -3.7, "DD-r²SCAN": -3.4, "r²SCAN": -3.4}, {"member": "orthorhombic Si2N2O", "HSE06": 1.5, "DD-r²SCAN": 2.2, "r²SCAN": 2.3}, {"member": "zircon-type HfSiO4", "HSE06": 2.3, "DD-r²SCAN": 2.1, "r²SCAN": 2.2}, {"member": "zircon-type ZrSiO4", "HSE06": 2.8, "DD-r²SCAN": 2.6, "r²SCAN": 2.8}, {"member": "α-quartz", "note": "This volume may depend on the supercell."}, {"member": "β-Si3N4", "HSE06": -0.9, "DD-r²SCAN": -0.8, "r²SCAN": -0.7}]}]}